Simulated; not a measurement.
{"material": "amorphous Si₇₇Mg₁₃Al₁₀ oxide", "family": "silicate, aluminate and oxynitride glasses", "design": {"Al": 10, "Mg": 13, "Sr": 0, "La": 0, "Y": 0, "Sc": 0, "Ta": 0, "Ti": 0, "nitrogen": 0}, "nominal_atomic_percent": {"Si": 27.3, "Mg": 4.61, "Al": 3.55, "O": 64.54}, "method": "One small cell of this glass, which a learned potential quenched from the melt. r²SCAN in the DFT code relaxed the atoms without spin, in a cell whose volume the potential had set, and HSE06 was run on the result. A gap lies between a cell's highest filled and lowest empty levels at Γ, so tail and defect states count. The formation energy is from the elements' crystals and O₂ and N₂ molecules, with no correction. The quench is many orders of magnitude faster than any real melt's, and the glass has no hydrogen or pores, so a deposited film may be denser or lighter. This composition may crystallise or unmix when it is really melted.", "check_against_measurements": "None of these values has been checked against measurements.", "atoms_in_the_cell": {"Al": 2, "Mg": 4, "O": 51, "Si": 22}, "shows_crystalline_order": false, "formation_energy_ev_per_atom": -2.877, "r2scan_gap_ev": 4.554, "hse06_gap_ev": 5.645, "relaxation": {"converged": true, "steps": 5, "energy_change_ev": -0.084, "largest_force_left_ev_per_angstrom": 0.038}, "structure_from_the_learned_potential": {"cubic_cell_side_angstrom": 10.49, "positions_angstrom": {"Al": [[1.629, 9.785, 2.343], [6.782, 1.116, 10.016]], "Mg": [[7.047, 4.259, 1.421], [9.658, 5.257, 2.099], [1.532, 8.642, 5.485], [4.136, 10.408, 3.496]], "O": [[7.256, 2.795, 0.128], [8.539, 8.076, 4.704], [2.37, 0.917, 2.885], [9.669, 6.455, 8.71], [9.741, 8.971, 9.223], [1.012, 2.822, 1.563], [4.039, 4.189, 8.102], [5.859, 8.262, 1.484], [0.548, 1.979, 6.982], [5.182, 6.194, 7.72], [5.275, 4.311, 2.164], [2.961, 1.373, 7.911], [4.095, 8.126, 10.02], [8.295, 4.187, 3.051], [10.134, 6.78, 3.013], [0.698, 9.75, 0.917], [3.509, 8.189, 7.28], [5.93, 8.313, 5.793], [5.118, 1.075, 9.502], [3.493, 9.341, 5.052], [1.795, 8.789, 9.232], [9.167, 3.344, 5.504], [8.165, 8.204, 7.273], [7.553, 10.283, 5.543], [2.984, 4.277, 0.656], [7.2, 10.367, 0.607], [0.512, 9.112, 3.664], [0.542, 2.108, 4.222], [0.304, 8.146, 6.854], [3.861, 6.54, 1.591], [6.576, 3.557, 5.11], [4.923, 10.243, 7.221], [1.256, 4.085, 5.78], [3.21, 5.619, 5.823], [2.61, 6.327, 8.507], [5.432, 2.185, 7.114], [7.802, 1.582, 8.614], [5.313, 5.206, 10.267], [6.34, 10.108, 3.112], [3.873, 3.178, 5.371], [0.436, 5.018, 0.259], [9.295, 3.865, 9.059], [3.336, 9.107, 2.043], [8.461, 5.447, 0.517], [6.853, 4.186, 8.381], [0.73, 0.648, 9.187], [7.913, 1.729, 3.813], [1.505, 3.067, 9.348], [8.502, 8.827, 2.293], [5.428, 1.244, 4.649], [2.394, 3.788, 3.502]], "Si": [[9.649, 7.935, 7.95], [7.866, 3.11, 9.087], [0.209, 2.845, 5.657], [4.333, 5.04, 1.128], [2.703, 4.225, 5.068], [1.449, 1.792, 8.338], [6.917, 0.582, 4.304], [5.447, 4.876, 8.687], [4.522, 9.013, 6.287], [7.048, 9.339, 1.795], [3.021, 7.882, 8.822], [9.548, 5.293, 9.812], [4.269, 8.043, 1.162], [1.619, 2.395, 3.028], [3.633, 5.649, 7.414], [5.348, 2.623, 5.589], [1.521, 3.76, 0.298], [7.552, 8.66, 5.858], [4.571, 1.121, 8.003], [0.573, 9.675, 9.818], [9.557, 8.194, 3.408], [8.012, 3.286, 4.349]]}}, "structure_relaxed_by_dft": {"cubic_cell_side_angstrom": 10.49, "positions_angstrom": {"Al": [[1.63, 9.778, 2.329], [6.796, 1.128, 10.008]], "Mg": [[7.033, 4.272, 1.409], [9.623, 5.295, 2.086], [1.507, 8.733, 5.505], [4.158, 10.396, 3.504]], "O": [[7.239, 2.808, 0.122], [8.554, 8.09, 4.712], [2.391, 0.911, 2.882], [9.668, 6.454, 8.698], [9.735, 8.968, 9.226], [1.03, 2.814, 1.565], [4.033, 4.192, 8.113], [5.858, 8.263, 1.487], [0.549, 1.953, 6.976], [5.18, 6.202, 7.733], [5.258, 4.3, 2.164], [2.959, 1.359, 7.908], [4.095, 8.121, 10.023], [8.296, 4.194, 3.053], [10.146, 6.801, 3.005], [0.691, 9.741, 0.915], [3.523, 8.197, 7.284], [5.933, 8.34, 5.784], [5.118, 1.107, 9.515], [3.491, 9.359, 5.075], [1.799, 8.781, 9.228], [9.176, 3.321, 5.494], [8.165, 8.216, 7.282], [7.569, 10.294, 5.539], [2.979, 4.278, 0.645], [7.194, 10.381, 0.619], [0.513, 9.137, 3.667], [0.564, 2.099, 4.222], [0.304, 8.155, 6.848], [3.861, 6.534, 1.589], [6.583, 3.538, 5.111], [4.945, 10.254, 7.238], [1.263, 4.065, 5.792], [3.224, 5.589, 5.825], [2.615, 6.328, 8.501], [5.435, 2.189, 7.124], [7.804, 1.578, 8.601], [5.316, 5.197, 10.272], [6.322, 10.102, 3.116], [3.87, 3.146, 5.377], [0.407, 4.999, 0.265], [9.277, 3.862, 9.045], [3.343, 9.103, 2.049], [8.445, 5.458, 0.505], [6.833, 4.174, 8.374], [0.724, 0.641, 9.188], [7.894, 1.727, 3.788], [1.5, 3.061, 9.336], [8.501, 8.832, 2.287], [5.427, 1.23, 4.656], [2.406, 3.786, 3.511]], "Si": [[9.656, 7.937, 7.948], [7.85, 3.102, 9.085], [0.216, 2.829, 5.657], [4.334, 5.032, 1.121], [2.707, 4.205, 5.08], [1.449, 1.778, 8.341], [6.914, 0.576, 4.3], [5.442, 4.879, 8.694], [4.531, 9.026, 6.306], [7.044, 9.342, 1.793], [3.026, 7.88, 8.82], [9.52, 5.289, 9.799], [4.272, 8.032, 1.158], [1.641, 2.392, 3.025], [3.642, 5.643, 7.419], [5.353, 2.61, 5.597], [1.512, 3.769, 0.288], [7.563, 8.674, 5.863], [4.575, 1.133, 8.02], [0.576, 9.66, 9.812], [9.554, 8.199, 3.404], [8.015, 3.279, 4.337]]}}, "run_times": ["a learned potential's quench at 7 K/ps in LAMMPS, 4 melts to a run, 4 runs (398 to 400 atoms): 3,305 to 3,968 s each on 4 vCPUs (AMD EPYC, Intel Xeon).", "a learned potential's quench of 6 small cells in LAMMPS (79 atoms): 277 s on 4 vCPUs (AMD EPYC).", "r²SCAN relaxation, 6 runs (79 atoms): 22 to 56 s each on 16 vCPUs (AMD EPYC, Intel Xeon).", "r²SCAN single point, 6 runs (79 atoms): 6 to 20 s each on 16 vCPUs (AMD EPYC, Intel Xeon).", "HSE06 single point, 6 runs (79 atoms): 12 to 23 s each on 16 vCPUs (AMD EPYC, Intel Xeon)."]}